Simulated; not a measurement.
{"formula": "Y3TiNi8", "space_group": "R3m", "property": "orbital make-up of the electronic states", "method": {"name": "r²SCAN, with Löwdin's projections of the states", "program": "our DFT code", "known_error": "In our tests on 61 crystals, our DFT code and VASP agreed within 0.05 eV on a centre and 1 point on a share nine times in ten, but another choice of orbitals often changes a share by 10 to 60% of itself, and typically moves a centre by 0.1 eV, or by 0.3 for an early metal's d and 0.7 for a metal's p."}, "notes": ["Our DFT code projects the states on free atoms' orbitals, made orthogonal by Löwdin's method, and our own script averages over energy, so counts and shares are approximate.", "A shell's centre is the mean energy of the middle 80% of its filled states, over all its element's atoms, and its marks are the means around their 10% and 90% points. Its count includes its share of the bonds, so a formally empty shell has one too.", "Energies are from the Fermi level, and states are counted down to −12 eV, or −17 for Y 4d and Ti 3d. A shell may have gaps between its marks, so its centre is a mean and needn't be a level. Weight in a distant band can pull a mark far out, and the centre too.", "Densities of states are of both spins, and are converged to about 5%, except beside narrow peaks and in dips. Those at the Fermi level are averaged over about 0.1 eV, so beside a steep edge they take in its tail.", "The rest of the states lies in shells that aren't named, such as most elements' outer s, or in no orbital, as between the atoms. Most metals' empty p shells aren't projected on, so their neighbours' counts and shares take in part of that weight.", "The d shell of Y is wide enough to take in part of the neighbours' states, so its weight in the filled states and at the Fermi level can be too high."], "values": {"filled_shells": {"Y 4d": {"electrons_per_atom": 2.4, "centre_eV": -2.72, "lower_mark_eV": -4.7, "upper_mark_eV": -0.7}, "Ti 3d": {"electrons_per_atom": 2.8, "centre_eV": -2.01, "lower_mark_eV": -4.0, "upper_mark_eV": -0.3}, "Ni 3d": {"electrons_per_atom": 8.8, "centre_eV": -2.09, "lower_mark_eV": -3.4, "upper_mark_eV": -0.8}}, "states_at_the_fermi_level_per_eV_per_atom": 0.66, "mean_states_per_eV_per_atom_in_ranges_from_the_fermi_level": {"−1.5 to 0 eV": 1.5, "−0.3 to 0 eV": 0.55, "0 to 0.3 eV": 0.85, "0 to 1.5 eV": 0.96}, "shares_at_the_fermi_level_percent": {"Ni 3d": 46, "Y 4d": 17, "Ti 3d": 16, "the rest": 21}, "states_at_the_fermi_level_per_eV_per_atom_of_its_element": {"Y 4d": 0.44, "Ti 3d": 1.28, "Ni 3d": 0.45}}, "structure": {"cell": {"a": 4.956, "c": 24.315}, "sites": [["Y", "3a", 0, 0, 0], ["Y", "3a", 0, 0, 0.1271], ["Y", "3a", 0, 0, 0.5082], ["Ti", "3a", 0, 0, 0.6312], ["Ni", "3a", 0, 0, 0.3152], ["Ni", "3a", 0, 0, 0.8152], ["Ni", "9b", 0.1664, 0.8336, 0.9015], ["Ni", "9b", 0.1684, 0.8316, 0.396]], "relaxed_in": "r²SCAN", "starting_structure": "a guess, made by putting other elements into a known structure and scaling its cell"}, "ground_state": {"method": "r²SCAN", "program": "our DFT code", "energy_above_hull_meV_per_atom": 81, "magnetic_order": "none"}, "notes_on_the_results": {"notes": ["Within 1.5 eV of the Fermi level the density of states, per eV and atom and averaged over about 0.1 eV, is highest (3.36) at −1.30 eV. It stays above half of that from −1.48 to −0.93 eV. Within 1.5 eV of the Fermi level it is lowest (0.52) at −0.10 eV."]}, "run_times": {"this_property": ["Our DFT code, r²SCAN single point with density of states (12 atoms, 9×9×9 k-mesh, 16×16×16 k-mesh for the density of states): 2.1 min on 16 vCPUs (Intel Xeon)."]}}